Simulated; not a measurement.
{"what": "One Ar atom of 15 eV hits bare monoclinic HfO₂(-111), along the normal, as an ion from a plasma would", "aimed_at": "a point 0.1 Å from the highest atom, which is O", "series": "Other records change one of the energy, the projectile, the angle, the aim and the surface.", "method": "Born–Oppenheimer dynamics on r²SCAN forces from plane-wave PAW DFT in VASP, at a cutoff of 400 eV, with the PAW files O_GW_new, Hf_sv_GW and Ar_GW, the Γ point, Gaussian smearing of 0.08 eV and no dipole correction. Our script moved the atoms by velocity Verlet, with a varying time step. The slab was relaxed in r²SCAN, to forces of 0.03 eV/Å, and starts at rest, with no thermal or zero-point motion. The Ar arrives as a neutral atom with 15 eV far from the surface, and stands for an ion that has been neutralised on its way in. The atoms at the slab's back are on weak springs, with friction and a mass of at least 16 daltons, so that they take up the shock as a deep solid would. Atoms over 4.6 Å to the side of the first contact have a weaker friction, which takes up what would have spread sideways, unless the projectile has touched them or they're off their sites. Spin-polarised states are tried as atoms come loose. They're also tried every 70 steps while a bond is broken. If a trial's state is lower, and the atom or group that gains the moment is loose, that gets the difference back as motion, having been pulled back by too high a state. Otherwise the difference is lost. Whatever comes clear of the slab is taken out of the cell, and its energy is corrected for the rest of its way by calculating it and the slab apart. The run ends 60 fs after the last atom had 1 eV or was on its way out, or at a limit of time or steps. It goes on for up to 510 fs after the hardest collision while a halogen, or a projectile heavier than He, is driven in and most of the energy is potential, since it may then rebound. If a bond has changed, an atom other than H is over 2 Å from its place, or the slab has gained or lost an atom, it's then relaxed with its back held, which is a sudden quench.", "surface": "The slab was cut from the bulk crystal, with 3 trilayers, of which the lowest is held. Its back is bare and relaxed. For this impact it was thickened by 3.2 Å of its crystal. The cell is Hf₄₈O₉₆, over 131 Å², and 12.0 Å thick. Here only 27 atoms count as its back, and the rest are free.", "known_errors": "This is one trajectory, and no yield or mean. The first collision changes smoothly with the aim and the energy, but what leaves and what damage stays can change wholly with a shift of a few tenths of an Å, as a real surface's vibrations would bring. The surface is undamaged, where one under a plasma is soon disordered. The electrons stay in their ground state, so an ion's neutralisation energy and any heating of the electrons are left out. The usual cells' sizes and frictions were tested with the learned potential NEP89 and a ZBL repulsion, on 780 impacts of Ar at 25 to 75 eV on 13 surfaces, against cells of about 800 to 1,500 atoms, which for the amorphous ones were wider but no deeper. The projectile's fate was the same in 97%, and the energy that it kept differed by a mean 0.4% of the impact's. Where either cell lost an atom off its top, both lost as many in about 70%. The counts of broken bonds differed by 28% of their mean. This sort of impact hasn't been checked against measurements.", "depths": "Depths count down from the host's top, which is the highest atom of its own elements in the slab at rest, outside any loose molecule, and are negative above that. Bonds are judged by distance.", "first_atoms_near_the_line_of_flight_in_r²SCAN": [{"atom": "O", "depth_Å": 0.0, "off_the_line_by_Å": 0.1, "bonded_to": "2 Hf", "its_shortest_bond_Å": 1.97, "Bader_charge_e": -1.19}, {"atom": "Hf", "depth_Å": 0.9, "off_the_line_by_Å": 1.82, "bonded_to": "6 O", "its_shortest_bond_Å": 1.97, "Bader_charge_e": 2.62}, {"atom": "Hf", "depth_Å": 1.43, "off_the_line_by_Å": 1.31, "bonded_to": "7 O", "its_shortest_bond_Å": 1.97, "Bader_charge_e": 2.62}, {"atom": "O", "depth_Å": 2.5, "off_the_line_by_Å": 0.69, "bonded_to": "3 Hf", "its_shortest_bond_Å": 2.0, "Bader_charge_e": -1.28}], "outcome_in_r²SCAN": "The Ar is reflected, and keeps 1.26 eV (8.4% of its energy). Nothing else leaves within 229 fs. Once relaxed, atoms of the slab that have moved by over 1 Å: 3 O (the deepest began 4.6 Å beneath the host's top), of which 1 took a like atom's place. The furthest move is 2.36 Å. Bonds between its remaining atoms that are broken: 2 Hf–O. New ones: 4 Hf–O (2.15 to 2.34 Å).", "the_trajectory_in_r²SCAN": {"fs": 229, "steps": 87, "the_projectile's_greatest_depth_Å": -0.97, "its_closest_approaches_Å": {"Hf": 2.73, "O": 1.74}, "what_came_clear": [{"what": "Ar", "through": "the top", "clear_after_fs": 133, "kinetic_energy_far_away_eV": 1.26, "degrees_from_the_normal": 18, "turned_by_degrees": 162, "cost_of_the_rest_of_its_way_when_taken_out_eV": 0.02}], "greatest_kinetic_energy_of_one_of_the_slab's_atoms_eV": {"O": {"in_the_trajectory": 3.62, "from_a_head-on_collision_of_two_free_atoms": 12.25}, "Hf": {"in_the_trajectory": 3.13, "from_a_head-on_collision_of_two_free_atoms": 8.97}}, "where_the_energy_is_at_the_end_eV": {"the_motion_of_all_that_left": 1.26, "the_motion_of_all_that_stayed": 5.66, "potential_energy": 6.79, "taken_up_by_friction": 1.56, "lost_by_the_total's_error": -0.27}, "some_steps": {"columns": ["fs", "the projectile's depth, Å", "its kinetic energy, eV", "its nearest atom, Å", "the slab's kinetic energy, eV", "the potential energy, eV"], "rows": [[1.3, -3.34, 15.01, "O 3.34", 0.0, -0.01], [8.9, -2.69, 14.85, "O 2.69", 0.0, 0.14], [16.7, -2.04, 13.25, "O 2.08", 0.1, 1.64], [25.8, -1.42, 5.69, "O 1.74", 2.71, 6.6], [28.1, -1.31, 3.84, "O 1.78", 3.64, 7.51], [66.8, -1.18, 0.8, "O 2.42", 7.02, 7.25], [93.8, -1.77, 1.28, "O 3.21", 4.74, 8.96], [120.8, -2.41, 1.29, "O 3.89", 5.84, 7.65], [162.8, null, null, null, 5.81, 7.37], [204.8, null, null, null, 4.54, 8.18]]}}, "the_hardest_collision": {"about": "The step with the greatest force on the projectile, before anything had left. Its potential energy counts from the slab at rest and the projectile far away, and is a single point in each method on r²SCAN's structures.", "fs": 25.8, "depth_Å": -1.42, "nearest_atom": "O", "distance_Å": 1.74, "r²SCAN_force_eV_per_Å": 17.5, "the_projectile's_kinetic_energy_eV": 5.69, "potential_energy_eV": {"r²SCAN": 6.6, "r²SCAN+rVV10": 6.47, "PBEsol": 6.18, "RPBE": 6.99}, "the_methods'_spread": "0.81 eV, which is 5% of the impact's energy", "potential_energy_in_tests_eV": {"r²SCAN with a cutoff of 600 eV": 6.58, "r²SCAN with more k-points": 6.6}}, "afterwards": {"about": "The slab was relaxed in r²SCAN to forces of 0.05 eV/Å, which can leave a few tenths of an eV of strain. The lasting energy is that of this slab, and of each atom or group that was taken out, relaxed and at rest, over the untouched slab's and the free projectile's. The other methods' are single points on r²SCAN's structures.", "lasting_energy_eV (negative is downhill)": {"r²SCAN": 1.97, "r²SCAN+rVV10": 1.79, "PBEsol": 1.74, "RPBE": 2.44}, "methods_on_its_sign": "they agree", "starting_places_with_no_like_atom_within_1_Å": "2 O", "the_furthest_moves_of_over_1_Å": ["O from -0.09 -0.04 0.00 to -0.59 -0.44 -2.27", "O from -0.68 0.08 -2.50 to -1.51 1.47 -3.52", "O from -1.83 1.46 -4.62 to -2.19 1.99 -5.75"]}, "starting_structure": {"about": "36 atoms at and beneath the first contact, relaxed in r²SCAN. All places are in Cartesian Å, with x and y from the aim, and z from the host's top. The line of flight crosses x = y = 0 at z = 0.00.", "cell": [[11.87, 0.0, 0.0], [-4.945, 11.033, 0.0], [0.0, 0.0, 26.0]], "r²SCAN_gap_on_these_k-points_eV": 4.42, "atoms": ["O -0.09 -0.04 0.00", "O 2.85 -0.95 -0.44", "O -2.75 2.73 -0.44", "O -2.82 -1.03 -0.56", "O 3.44 2.65 -0.56", "Hf -1.61 0.84 -0.90", "Hf 3.99 -2.84 -0.90", "O -0.33 2.51 -0.96", "O -0.99 -4.84 -0.96", "O -0.20 -2.52 -1.17", "O 0.46 4.84 -1.17", "Hf -2.22 -3.09 -1.18", "Hf 4.04 0.58 -1.18", "Hf -1.56 4.26 -1.18", "Hf 1.00 -0.85 -1.43", "Hf 1.59 3.05 -1.48", "Hf 0.93 -4.31 -1.48", "Hf -4.68 -0.63 -1.48", "O 2.01 1.04 -1.97", "O -4.26 -2.64 -1.97", "O 2.15 -2.73 -2.18", "O -3.45 0.94 -2.18", "O -0.68 0.08 -2.50", "O -2.17 -3.45 -3.14", "O 4.10 0.22 -3.14", "O -1.51 3.90 -3.14", "O 1.20 2.98 -3.54", "O 1.34 -0.81 -3.76", "Hf 2.35 1.11 -4.08", "O -2.65 -0.95 -4.22", "Hf 1.85 -2.78 -4.30", "Hf -0.70 -0.36 -4.49", "O -1.83 1.46 -4.62", "Hf -0.56 3.04 -4.77", "O -0.22 -2.37 -5.07", "O 0.59 1.21 -5.28"]}, "run_times": ["r²SCAN relaxation in VASP (144 atoms): 2,528 s on 32 vCPUs (Intel Xeon).", "single points of a free atom or molecule in VASP, in several spin states (r²SCAN), 2 runs (1 atoms): 32 to 34 s each on 16 vCPUs (AMD EPYC, Intel Xeon).", "a leg of a r²SCAN trajectory in VASP, 2 runs (145 atoms): 2,115 to 7,606 s each on 32 vCPUs (AMD EPYC, Intel Xeon).", "single points in VASP (r²SCAN, r²SCAN+rVV10, PBEsol, RPBE), 3 runs (144 to 145 atoms): 419 to 798 s each on 32 vCPUs (AMD EPYC, Intel Xeon).", "single points of a free atom or molecule in VASP, in several spin states (r²SCAN, r²SCAN+rVV10, PBEsol, RPBE) (1 atoms): 54 s on 16 vCPUs (AMD EPYC).", "r²SCAN relaxation in VASP, after an impact (144 atoms): 2,124 s on 32 vCPUs (AMD EPYC).", "r²SCAN single point in VASP, with Bader's charges by critic2 (144 atoms): 340 s on 32 vCPUs (Intel Xeon).", "single point in VASP (r²SCAN), 4 runs (144 to 145 atoms): 375 to 1,186 s each on 32 vCPUs (AMD EPYC)."]}